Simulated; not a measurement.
{"formula": "Y2AuO4", "space_group": "I4/mmm", "property": "plasma frequency and Fermi velocity", "method": {"name": "r²SCAN", "program": "The DFT code and BoltzTraP2 26.3.1", "known_error": "In our tests on 28 metals, its plasma frequencies missed the measured ones by 13% in the median and were mostly too high, most of all in the magnets Fe and FeSn, at 1.7 and 2.6 times the measured."}, "notes": ["BoltzTraP2 interpolated the bands from 525 irreducible k-points. The sums over the Fermi surface are at 300 K, without spin–orbit coupling. The plasma frequency is Drude's, unscreened. All electrons are taken to have one mean free path λ, which isn't calculated. Correlations that make electrons heavier are left out."], "caution": "Some of these results are doubtful; see the notes after them.", "values": {"plasma_frequency_eV": 4.17, "rms_fermi_velocity_1e5_m_per_s": 12.6, "resistivity_times_mean_free_path_1e-16_ohm_m2": 35.5, "lowest_plasma_frequency_eV": 0.02, "highest_plasma_frequency_eV": 5.11, "resistivity_times_mean_free_path_along_best_axis_1e-16_ohm_m2": 23.6, "resistivity_times_mean_free_path_along_worst_axis_1e-16_ohm_m2": null}, "structure": {"cell": {"a": 4.054, "c": 11.536}, "sites": [["Y", "4e", 0, 0, 0.3428], ["Au", "2a", 0, 0, 0], ["O", "4c", 0, 0.5, 0], ["O", "4d", 0, 0.5, 0.25]], "relaxed_in": "r²SCAN", "starting_structure": "a guess, made by putting other elements into a known structure and scaling its cell"}, "ground_state": {"method": "r²SCAN", "program": "dft", "energy_above_hull_meV_per_atom": 234, "magnetic_order": "none"}, "notes_on_the_results": {"notes": ["The plasma frequency is 5.11 eV in the ab plane and 0.02 along c, with a root mean square of 4.17. On their own k-mesh, these sums have 0.057 states per eV and atom at the Fermi level.", "The resistivity times λ is 23.6 × 10⁻¹⁶ Ω m² in the ab plane and over 100000 along c, with a harmonic mean of 35.5. A product of over 999 isn't given as a value, since it is only rough, and the k-mesh's noise can make it far too low.", "A plasma frequency under 0.2 eV may be mostly the k-mesh's noise."]}, "run_times": {"this_property": ["r²SCAN single point with band energies, 2 runs (7 atoms, 512 k-points): 10 s (bands at 87 k-points) and 12 s (bands at 187 k-points) on 4 vCPUs (AMD EPYC).", "r²SCAN single point with band energies, 3 runs (7 atoms, 512 k-points): from 7 s (bands at 320 k-points) to 11 s (bands at 525 k-points) on 16 vCPUs (AMD EPYC), summing to 27 s.", "BoltzTraP2, band interpolation and Boltzmann transport, 3 runs (7 atoms, 1 band): from 5 s (87 irreducible k-points) to 6 s (525 irreducible k-points) on 4 vCPUs (AMD EPYC), summing to 16 s.", "Together these used 9.7 vCPU-minutes."]}}